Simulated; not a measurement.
{"material": "amorphous Si₇₅Al₁₆La₉ oxide", "family": "silicate, aluminate and oxynitride glasses", "design": {"Al": 16, "Mg": 0, "Sr": 0, "La": 9, "Y": 0, "Sc": 0, "Ta": 0, "Ti": 0, "nitrogen": 0}, "nominal_atomic_percent": {"Si": 26.09, "Al": 5.57, "La": 3.13, "O": 65.22}, "method": "One small cell of this glass, which a learned potential quenched from the melt. r²SCAN in the DFT code relaxed the atoms without spin, in a cell whose volume the potential had set, and HSE06 was run on the result. A gap lies between a cell's highest filled and lowest empty levels at Γ, so tail and defect states count. The formation energy is from the elements' crystals and O₂ and N₂ molecules, with no correction. The quench is many orders of magnitude faster than any real melt's, and the glass has no hydrogen or pores, so a deposited film may be denser or lighter. This composition may crystallise or unmix when it is really melted.", "check_against_measurements": "None of these values has been checked against measurements.", "atoms_in_the_cell": {"Al": 4, "La": 2, "O": 51, "Si": 21}, "shows_crystalline_order": false, "formation_energy_ev_per_atom": -3.005, "r2scan_gap_ev": 4.13, "hse06_gap_ev": 5.835, "relaxation": {"converged": true, "steps": 8, "energy_change_ev": -0.099, "largest_force_left_ev_per_angstrom": 0.036}, "structure_from_the_learned_potential": {"cubic_cell_side_angstrom": 10.489, "positions_angstrom": {"Al": [[6.668, 3.558, 7.831], [6.814, 9.408, 2.106], [6.041, 8.426, 6.805], [5.801, 10.179, 4.469]], "La": [[4.575, 6.659, 1.96], [2.347, 3.728, 1.43]], "O": [[2.212, 1.732, 5.134], [7.874, 6.854, 3.292], [1.659, 4.931, 4.974], [4.363, 7.244, 9.893], [9.972, 5.443, 6.394], [6.868, 3.765, 3.831], [8.88, 4.715, 2.3], [6.931, 1.801, 7.809], [5.775, 3.786, 9.317], [5.571, 5.876, 4.219], [6.253, 10.131, 6.213], [7.105, 7.518, 5.781], [2.052, 8.09, 10.123], [8.049, 4.577, 7.997], [8.677, 7.19, 7.864], [6.282, 8.269, 8.486], [2.375, 5.507, 9.642], [0.02, 6.465, 3.625], [0.481, 9.507, 1.001], [6.905, 3.227, 1.229], [1.474, 4.085, 7.497], [10.487, 3.012, 5.519], [8.336, 9.942, 7.548], [9.129, 8.847, 9.781], [2.743, 7.128, 7.662], [8.139, 1.387, 5.612], [1.567, 10.466, 9.152], [4.623, 4.531, 1.121], [2.501, 6.054, 2.746], [2.127, 7.502, 5.028], [4.533, 0.796, 4.412], [2.955, 10.356, 0.903], [4.931, 9.985, 9.87], [10.317, 5.484, 8.995], [1.103, 3.365, 10.104], [7.399, 10.456, 3.713], [4.558, 2.025, 0.391], [4.509, 8.16, 6.035], [10.216, 0.66, 4.352], [5.911, 8.464, 3.572], [9.589, 7.149, 1.298], [0.162, 8.823, 7.639], [6.203, 8.166, 0.832], [0.532, 0.853, 6.896], [5.925, 4.134, 6.335], [5.492, 0.044, 1.876], [2.436, 9.551, 6.741], [8.65, 2.163, 2.96], [4.28, 3.454, 4.401], [2.892, 2.087, 2.697], [8.461, 9.497, 1.697]], "Si": [[4.489, 0.412, 0.687], [0.652, 4.364, 6.109], [1.767, 9.649, 0.056], [1.574, 6.285, 4.082], [7.442, 0.633, 6.875], [5.523, 8.464, 9.855], [9.249, 6.277, 2.624], [5.648, 4.248, 4.787], [8.621, 1.008, 4.101], [9.137, 8.682, 8.197], [2.858, 7.006, 9.252], [7.815, 3.484, 2.552], [9.175, 5.662, 7.819], [1.183, 10.073, 7.618], [5.532, 3.383, 0.337], [3.507, 1.99, 4.17], [0.646, 1.524, 5.425], [2.946, 8.068, 6.326], [1.141, 4.541, 9.03], [9.539, 8.731, 0.832], [6.678, 7.14, 4.321]]}}, "structure_relaxed_by_dft": {"cubic_cell_side_angstrom": 10.489, "positions_angstrom": {"Al": [[6.65, 3.565, 7.827], [6.827, 9.405, 2.107], [6.042, 8.415, 6.81], [5.803, 10.164, 4.498]], "La": [[4.57, 6.626, 1.939], [2.314, 3.707, 1.479]], "O": [[2.219, 1.719, 5.109], [7.878, 6.817, 3.328], [1.683, 4.953, 5.017], [4.328, 7.256, 9.956], [9.982, 5.445, 6.409], [6.835, 3.793, 3.793], [8.904, 4.702, 2.307], [6.924, 1.809, 7.825], [5.751, 3.819, 9.313], [5.526, 5.885, 4.213], [6.286, 10.119, 6.231], [7.076, 7.464, 5.795], [2.013, 8.144, 10.005], [8.037, 4.587, 7.984], [8.677, 7.206, 7.84], [6.227, 8.187, 8.486], [2.357, 5.543, 9.651], [0.035, 6.434, 3.642], [0.498, 9.497, 1.007], [6.924, 3.238, 1.2], [1.455, 4.082, 7.534], [0.021, 3.028, 5.51], [8.338, 9.957, 7.606], [9.137, 8.807, 9.802], [2.832, 7.131, 7.632], [8.139, 1.383, 5.622], [1.522, 0.046, 9.143], [4.619, 4.502, 1.141], [2.507, 6.054, 2.777], [2.136, 7.528, 5.026], [4.563, 0.809, 4.432], [2.968, 10.35, 0.847], [4.983, 9.973, 9.861], [10.298, 5.497, 9.0], [1.102, 3.398, 10.145], [7.392, 10.457, 3.707], [4.607, 2.003, 0.367], [4.516, 8.231, 5.972], [10.213, 0.687, 4.324], [5.925, 8.445, 3.563], [9.609, 7.139, 1.334], [0.174, 8.836, 7.646], [6.219, 8.147, 0.834], [0.516, 0.86, 6.863], [5.905, 4.108, 6.307], [5.477, 0.015, 1.879], [2.446, 9.57, 6.765], [8.623, 2.171, 2.972], [4.248, 3.456, 4.343], [2.891, 2.008, 2.663], [8.484, 9.476, 1.719]], "Si": [[4.51, 0.402, 0.66], [0.663, 4.371, 6.14], [1.755, 9.676, 0.012], [1.59, 6.29, 4.109], [7.455, 0.646, 6.902], [5.524, 8.442, 9.872], [9.253, 6.264, 2.649], [5.614, 4.237, 4.765], [8.611, 1.015, 4.109], [9.156, 8.688, 8.211], [2.858, 7.021, 9.232], [7.803, 3.493, 2.539], [9.166, 5.665, 7.82], [1.176, 10.101, 7.615], [5.539, 3.383, 0.325], [3.509, 1.97, 4.14], [0.645, 1.536, 5.4], [2.963, 8.102, 6.316], [1.127, 4.56, 9.06], [9.561, 8.713, 0.854], [6.652, 7.118, 4.332]]}}, "run_times": ["a learned potential's quench at 7 K/ps in LAMMPS, 4 melts to a run, 4 runs (400 to 402 atoms): 3,915 to 5,135 s each on 4 vCPUs (AMD EPYC).", "a learned potential's quench of 6 small cells in LAMMPS (78 atoms): 195 s on 4 vCPUs (AMD EPYC).", "r²SCAN relaxation, 6 runs (78 to 83 atoms): 27 to 88 s each on 16 vCPUs (AMD EPYC, Intel Xeon).", "r²SCAN single point, 6 runs (78 to 83 atoms): 6 to 21 s each on 16 vCPUs (AMD EPYC, Intel Xeon).", "HSE06 single point, 6 runs (78 to 83 atoms): 17 to 38 s each on 16 vCPUs (AMD EPYC, Intel Xeon)."]}